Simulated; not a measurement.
{"series": "Diffusion of Ru along the Σ3 (112)[1-10] symmetric tilt boundary of metals", "what_changes": "the host", "about": "These values are gathered from the members' own records, and the series may have further members that aren't given here. A pair of members is compared in the methods that have both. The methods disagree on it if two put it in opposite orders, each by more than any stated margin, and it's otherwise too close to tell if one is within that margin. Signs are counted likewise. A percentage is null where the mean size is within the margin. Agreement between methods doesn't show that they're right.", "quantities": [{"quantity": "activation energy in the easiest direction, in eV", "methods_and_checks": ["r²SCAN forms and saddles in the DFT code, from a learned potential's search, with the other methods as single points on those structures, scaled to their own lattices. They're at 0 K, with one defect in a small periodic cell. Each activation energy counts from the lowest state in its own cell, so a boundary that binds the mover can have a higher one than the crystal and still carry more. H, B, C, N and O were made to travel only as interstitials. This sort missed its lab check, of activation energies in metals. Differences between guests in one metal were off by 0.41 eV, or 148% of their measured size. Differences between metals' self-diffusion were off by 0.50 eV, or 54% of their measured size. Most guests' measurements are of the triple product, which includes segregation, and were compared with the route's top over the guest in the perfect crystal. The median of three of our higher-energy boundaries stood for a polycrystal. Each was taken in its easiest direction, though a real polycrystal needs the harder ones too."], "members": [{"member": "Al (fcc)", "r²SCAN": 1.57, "PBEsol": 1.31, "RPBE": 1.23}, {"member": "Cu (fcc)", "r²SCAN": 1.48, "PBEsol": 1.56, "RPBE": 1.27}, {"member": "Mo (bcc)", "r²SCAN": 3.91, "PBEsol": 3.81, "RPBE": 3.53}, {"member": "Rh (fcc)", "r²SCAN": 2.7, "PBEsol": 2.96, "RPBE": 2.52}, {"member": "W (bcc)", "r²SCAN": 4.73, "PBEsol": 4.55, "RPBE": 4.27}, {"member": "Ir (fcc)", "r²SCAN": 3.23, "PBEsol": 3.48, "RPBE": 2.96}], "agreement": {"margin": 0.05, "all methods": {"on_each_member's_sign": {"agree": 6, "disagree": 0}, "on_each_pair's_order": {"agree": 14, "disagree": 1}}, "PBEsol against r²SCAN": {"on_each_member's_sign": {"agree": 6, "disagree": 0}, "on_each_pair's_order": {"agree": 14, "disagree": 1}, "mean_difference": 0.00833, "mean_absolute_difference_as_percent_of_the_mean_size": 6.4, "mean_absolute_difference_in_changes_between_members_as_percent_of_their_mean_size": 17.1}, "RPBE against r²SCAN": {"on_each_member's_sign": {"agree": 6, "disagree": 0}, "on_each_pair's_order": {"agree": 14, "disagree": 0, "too_close_to_tell": 1}, "mean_difference": -0.307, "mean_absolute_difference_as_percent_of_the_mean_size": 10.4, "mean_absolute_difference_in_changes_between_members_as_percent_of_their_mean_size": 8.3}}}, {"quantity": "segregation energy of the lowest state, in eV (negative where it's bound)", "methods_and_checks": ["r²SCAN forms and saddles in the DFT code, from a learned potential's search, with the other methods as single points on those structures, scaled to their own lattices. They're at 0 K, with one defect in a small periodic cell. Each activation energy counts from the lowest state in its own cell, so a boundary that binds the mover can have a higher one than the crystal and still carry more. H, B, C, N and O were made to travel only as interstitials. This sort missed its lab check, of activation energies in metals. Differences between guests in one metal were off by 0.41 eV, or 148% of their measured size. Differences between metals' self-diffusion were off by 0.50 eV, or 54% of their measured size. Most guests' measurements are of the triple product, which includes segregation, and were compared with the route's top over the guest in the perfect crystal. The median of three of our higher-energy boundaries stood for a polycrystal. Each was taken in its easiest direction, though a real polycrystal needs the harder ones too."], "members": [{"member": "Al (fcc)", "r²SCAN": -0.41, "PBEsol": -0.4, "RPBE": -0.37}, {"member": "Cu (fcc)", "r²SCAN": -0.08, "PBEsol": -0.08, "RPBE": -0.04}, {"member": "Mo (bcc)", "r²SCAN": -0.43, "PBEsol": -0.42, "RPBE": -0.41}, {"member": "Rh (fcc)", "note": "For Ru in place of Rh, with one Rh vacancy, in the perfect crystal: the final single point at its highest point in any direction is magnetic, which lowers it by 0.15 eV in r²SCAN, and it wasn't relaxed in that state.", "r²SCAN": -0.02, "PBEsol": -0.02, "RPBE": -0.02}, {"member": "W (bcc)", "r²SCAN": -0.62, "PBEsol": -0.59, "RPBE": -0.57}, {"member": "Ir (fcc)", "note": "For Ru in place of Ir, with one Ir vacancy, in the perfect crystal: the final single point at its highest point in any direction is magnetic, which lowers it by 0.11 eV in r²SCAN, and it wasn't relaxed in that state.", "r²SCAN": -0.01, "PBEsol": -0.01, "RPBE": -0.01}], "agreement": {"margin": 0.05, "all methods": {"on_each_member's_sign": {"agree": 3, "disagree": 0, "too_close_to_tell": 3}, "on_each_pair's_order": {"agree": 11, "disagree": 0, "too_close_to_tell": 4}}, "PBEsol against r²SCAN": {"on_each_member's_sign": {"agree": 4, "disagree": 0, "too_close_to_tell": 2}, "on_each_pair's_order": {"agree": 13, "disagree": 0, "too_close_to_tell": 2}, "mean_difference": 0.00833, "mean_absolute_difference_as_percent_of_the_mean_size": 3.2, "mean_absolute_difference_in_changes_between_members_as_percent_of_their_mean_size": 4.1}, "RPBE against r²SCAN": {"on_each_member's_sign": {"agree": 3, "disagree": 0, "too_close_to_tell": 3}, "on_each_pair's_order": {"agree": 11, "disagree": 0, "too_close_to_tell": 4}, "mean_difference": 0.025, "mean_absolute_difference_as_percent_of_the_mean_size": 9.6, "mean_absolute_difference_in_changes_between_members_as_percent_of_their_mean_size": 8.5}}}, {"quantity": "activation energy in the easiest direction less the perfect crystal's, in eV", "methods_and_checks": ["r²SCAN forms and saddles in the DFT code, from a learned potential's search, with the other methods as single points on those structures, scaled to their own lattices. They're at 0 K, with one defect in a small periodic cell. Each activation energy counts from the lowest state in its own cell, so a boundary that binds the mover can have a higher one than the crystal and still carry more. H, B, C, N and O were made to travel only as interstitials. This sort missed its lab check, of activation energies in metals. Differences between guests in one metal were off by 0.41 eV, or 148% of their measured size. Differences between metals' self-diffusion were off by 0.50 eV, or 54% of their measured size. Most guests' measurements are of the triple product, which includes segregation, and were compared with the route's top over the guest in the perfect crystal. The median of three of our higher-energy boundaries stood for a polycrystal. Each was taken in its easiest direction, though a real polycrystal needs the harder ones too."], "members": [{"member": "Al (fcc)", "r²SCAN": -1.27, "PBEsol": -1.35, "RPBE": -1.16}, {"member": "Cu (fcc)", "r²SCAN": -0.92, "PBEsol": -1.0, "RPBE": -0.93}, {"member": "Mo (bcc)", "r²SCAN": -0.02, "PBEsol": 0.05, "RPBE": 0.04}, {"member": "Rh (fcc)", "note": "For Ru in place of Rh, with one Rh vacancy, in the perfect crystal: the final single point at its highest point in any direction is magnetic, which lowers it by 0.15 eV in r²SCAN, and it wasn't relaxed in that state.", "r²SCAN": -1.22, "PBEsol": -1.48, "RPBE": -1.23}, {"member": "W (bcc)", "r²SCAN": -0.12, "PBEsol": 0.01, "RPBE": -0.02}, {"member": "Ir (fcc)", "note": "For Ru in place of Ir, with one Ir vacancy, in the perfect crystal: the final single point at its highest point in any direction is magnetic, which lowers it by 0.11 eV in r²SCAN, and it wasn't relaxed in that state.", "r²SCAN": -1.19, "PBEsol": -1.42, "RPBE": -1.29}], "agreement": {"margin": 0.05, "all methods": {"on_each_member's_sign": {"agree": 4, "disagree": 0, "too_close_to_tell": 2}, "on_each_pair's_order": {"agree": 11, "disagree": 2, "too_close_to_tell": 2}}, "PBEsol against r²SCAN": {"on_each_member's_sign": {"agree": 4, "disagree": 0, "too_close_to_tell": 2}, "on_each_pair's_order": {"agree": 11, "disagree": 1, "too_close_to_tell": 3}, "mean_difference": -0.075, "mean_absolute_difference_as_percent_of_the_mean_size": 17.9, "mean_absolute_difference_in_changes_between_members_as_percent_of_their_mean_size": 29.0}, "RPBE against r²SCAN": {"on_each_member's_sign": {"agree": 4, "disagree": 0, "too_close_to_tell": 2}, "on_each_pair's_order": {"agree": 12, "disagree": 1, "too_close_to_tell": 2}, "mean_difference": 0.025, "mean_absolute_difference_as_percent_of_the_mean_size": 8.2, "mean_absolute_difference_in_changes_between_members_as_percent_of_their_mean_size": 14.8}}}, {"quantity": "activation energy of that mover's dilute flux in the easiest direction less the perfect crystal's, in eV (with the segregation energy counted)", "methods_and_checks": ["r²SCAN forms and saddles in the DFT code, from a learned potential's search, with the other methods as single points on those structures, scaled to their own lattices. They're at 0 K, with one defect in a small periodic cell. Each activation energy counts from the lowest state in its own cell, so a boundary that binds the mover can have a higher one than the crystal and still carry more. H, B, C, N and O were made to travel only as interstitials. This sort missed its lab check, of activation energies in metals. Differences between guests in one metal were off by 0.41 eV, or 148% of their measured size. Differences between metals' self-diffusion were off by 0.50 eV, or 54% of their measured size. Most guests' measurements are of the triple product, which includes segregation, and were compared with the route's top over the guest in the perfect crystal. The median of three of our higher-energy boundaries stood for a polycrystal. Each was taken in its easiest direction, though a real polycrystal needs the harder ones too."], "members": [{"member": "Al (fcc)", "r²SCAN": -1.68, "PBEsol": -1.75, "RPBE": -1.53}, {"member": "Cu (fcc)", "r²SCAN": -1.0, "PBEsol": -1.08, "RPBE": -0.97}, {"member": "Mo (bcc)", "r²SCAN": -0.45, "PBEsol": -0.37, "RPBE": -0.37}, {"member": "Rh (fcc)", "note": "For Ru in place of Rh, with one Rh vacancy, in the perfect crystal: the final single point at its highest point in any direction is magnetic, which lowers it by 0.15 eV in r²SCAN, and it wasn't relaxed in that state.", "r²SCAN": -1.24, "PBEsol": -1.5, "RPBE": -1.25}, {"member": "W (bcc)", "r²SCAN": -0.74, "PBEsol": -0.58, "RPBE": -0.59}, {"member": "Ir (fcc)", "note": "For Ru in place of Ir, with one Ir vacancy, in the perfect crystal: the final single point at its highest point in any direction is magnetic, which lowers it by 0.11 eV in r²SCAN, and it wasn't relaxed in that state.", "r²SCAN": -1.2, "PBEsol": -1.42, "RPBE": -1.3}], "agreement": {"margin": 0.05, "all methods": {"on_each_member's_sign": {"agree": 6, "disagree": 0}, "on_each_pair's_order": {"agree": 14, "disagree": 0, "too_close_to_tell": 1}}, "PBEsol against r²SCAN": {"on_each_member's_sign": {"agree": 6, "disagree": 0}, "on_each_pair's_order": {"agree": 14, "disagree": 0, "too_close_to_tell": 1}, "mean_difference": -0.065, "mean_absolute_difference_as_percent_of_the_mean_size": 13.8, "mean_absolute_difference_in_changes_between_members_as_percent_of_their_mean_size": 38.3}, "RPBE against r²SCAN": {"on_each_member's_sign": {"agree": 6, "disagree": 0}, "on_each_pair's_order": {"agree": 14, "disagree": 0, "too_close_to_tell": 1}, "mean_difference": 0.05, "mean_absolute_difference_as_percent_of_the_mean_size": 8.2, "mean_absolute_difference_in_changes_between_members_as_percent_of_their_mean_size": 22.7}}}]}